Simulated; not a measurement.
{"reaction": "Rh(acac)(cod) + SiH2Cl2 → Rh(SiH2Cl)(acac)(cod)Cl", "what": "Oxidative addition in the gas: the metal inserts into the Si–Cl bond of SiH2Cl2.", "abbreviations": {"acac": "acetylacetonate, C5H7O2", "cod": "1,5-cyclooctadiene, C8H12"}, "about": "One reaction of two uncharged molecules in the gas. The first is a precursor for atomic layer or chemical vapour deposition, a fragment of one or the product of its earlier exchanges, and the other a co-reactant, etchant, by-product or radical that it may meet. Such reactions run where doses overlap, and are only analogues of those on a surface. The reaction was listed by rule, so the same pair may react faster in another way, and its molecules may never have been made. Each is taken as a monomer, though some, such as BH3 and many of Al's, dimerise. Formulas show which atoms are joined, and no multiple bonds.", "method": {"program": "PySCF 2.15.1, in Gaussian basis sets with density fitting. Elements beyond Kr have scalar-relativistic core potentials, and lighter ones no relativity.", "search": "The learned potential OrbMol-v2 searched each molecule's shapes, conformers and spins. It sought the path from random guesses with the bonds half made, and by drawing the free molecules together, and followed each saddle down on both sides. Isomers of one complex are taken to interconvert freely.", "structures": "The lowest few forms of each molecule and the lowest path's saddles were relaxed in ωB97X-D3(BJ), in def2-TZVP with def2-SVP on C and H. So were that path's intermediates, and the reactants' complex and the deepest one where the potential binds them by over 34 kJ/mol, in one whole spin. That functional also gave the harmonic vibrations (by finite differences), the dipoles, the Mayer bond orders and the Hirshfeld charges, whose free atoms are spherical, spin-restricted Hartree–Fock ones.", "energies": "Single points on those structures in def2-TZVPD, with no counterpoise correction. ωB97M-V is the main method, and each molecule has the spin that is lowest in it. Open shells are unrestricted, and so is a singlet saddle, pair's complex or molecule with a partly filled d shell, where ωB97X-D3(BJ) finds that lower. Those states were tested for stability only in that functional, from which the others start. The d⁰ molecules of Cr, Ru and Os were tested too, unless a doubt says otherwise, but are taken as open shells only where all four functionals prefer that by 8 kJ/mol or more, since exact exchange favours it. Other singlet molecules are restricted and untested. r²SCAN has no exact exchange, and usually puts barriers too low. Spin–orbit coupling is left out, but for the levels of free O, OH and halogen atoms, which are from separate first-order PBE0 runs in our DFT code.", "thermal_terms": "Ideal gases at 1 bar, of rigid rotors with unscaled harmonic vibrations, each in one conformer. The entropy of modes under about 100 cm⁻¹ is damped by Grimme's formula. All the methods share these terms.", "rates": "Transition-state theory from the free reactants over each saddle, with Eckart's tunnelling. That is in series with their meeting, as hard spheres 5 Å across, and with the products' parting, by detailed balance with such a meeting (or for a single product, with its falling apart at kT/h). They're forward rates, in the limit of high pressure, with any complex in a steady state. An error of 10 kJ/mol changes one eightfold at 300 °C. The shared entropies' error can be tenfold too, and isn't in the spread."}, "known_errors": ["Against measurements on small molecules, ωB97M-V missed three of our five marks. Its reaction enthalpies are off by 7 kJ/mol on average (8%) in 27 cases with no transition metal, which passed, and by 20 (24%) in 14 with one, which missed. Its 16 rates of abstraction are off threefold on average, which passed. Its 12 other rates are off twentyfold, and their changes between like cases by 106%, which missed. The worst are its only two of transition metals: Ti(NMe2)4 with NH3 is ten million times too slow, for no known reason, and Fe(CO)4 with H2, which changes spin, 20,000 times too fast. Its 20 activation energies are off by 7 kJ/mol (42%), which missed. In that order CCSD(T), which lacks that Ti case, is off by 6%, 16%, elevenfold, eightfold and 21%. Four more cases have no calculated rate. Nearly all the rates are of silanes and germanes, and none is of Mo, W, Ru, Rh or Ir, nor of an exchange between centres, a silylation, an addition to an oxo or a transfer of O.", "In 47 random cases with a rate, most of them small, a separate search from other random starts gave one over ten times higher in 1 (2%), by 300,000 times, and over ten times lower in 2.", "DFT refines only the potential's lowest saddle for a stage, unless that fails. "], "molecules": {"Rh(acac)(cod)": {"spin": "singlet", "charges_e": ["Rh +0.34"], "dipole_D": 0.47, "symmetry_number": 2}, "SiH2Cl2": {"spin": "singlet", "reacting_bonds": ["Si–Cl 2.04 Å, order 1.18"], "charges_e": ["Si +0.35"], "dipole_D": 1.23, "symmetry_number": 2}, "Rh(SiH2Cl)(acac)(cod)Cl": {"spin": "singlet", "reacting_bonds": ["Rh–Si 2.35 Å, order 0.81", "Rh–Cl 2.34 Å, order 0.80"], "charges_e": ["Rh +0.40"], "dipole_D": 5.24, "symmetry_number": 1}}, "the_parted_bond_in_the_product": "Si–Cl 2.62 Å, order 0.27", "reaction_enthalpy_at_298_K_kJ_mol": {"ωB97M-V": 25.6, "PW6B95-D3(BJ)": 23.7, "PBE0-D3(BJ)": 28.0, "r²SCAN-D4": 17.1, "range": "10.9 kJ/mol, 46% of their mean size", "signs": "agree"}, "of_which_zero_point_kJ_mol": 8.3, "reaction_entropy_at_298_K_J_mol_K": -188.5, "ωB97M-V_reaction_free_energy_at_1_bar_kJ_mol": {"100 °C": 96.4, "200 °C": 115.6, "300 °C": 134.6, "400 °C": 153.5}, "paths": [{"whole_spin": "singlet", "tries": 184, "path": "The lowest found. A lower one may exist.", "stages": [{"saddle_between": "the reactants' complex and the product, by descents in DFT", "imaginary_mode_cm-1": "60i", "enthalpy_over_the_free_reactants_at_298_K_kJ_mol": {"ωB97M-V": 59.7, "PW6B95-D3(BJ)": 56.1, "PBE0-D3(BJ)": 60.2, "r²SCAN-D4": 63.0, "range": "6.9 kJ/mol, 12% of their mean size", "signs": "agree"}, "of_which_zero_point_kJ_mol": 4.6, "entropy_at_298_K_J_mol_K": -190.3, "parting": ["Si–Cl 2.18 Å, order 0.85"], "forming": ["Rh–Si 2.78 Å, order 0.20", "Rh–Cl 2.51 Å, order 0.44"], "other_bonds_between_the_two": ["O–Si 2.05 Å, order 0.40"], "charge_on_the_first_reactants_atoms_e": 0.21, "structure_Å": "Rh 0.00 0.00 0.00; C 2.39 -1.00 -3.77; H 2.83 -2.01 -3.85; H 3.18 -0.27 -3.54; H 1.93 -0.76 -4.74; C 1.33 -0.98 -2.69; O 1.45 -0.15 -1.77; C 0.26 -1.94 -2.84; H 0.34 -2.59 -3.71; C -0.84 -2.15 -2.04; C -1.84 -3.22 -2.39; H -2.83 -2.77 -2.54; H -1.55 -3.78 -3.29; H -1.92 -3.92 -1.54; O -1.13 -1.52 -0.92; C 1.24 1.45 0.89; H 1.69 1.99 0.04; C -0.10 1.75 1.18; H -0.59 2.50 0.55; C -0.80 1.49 2.50; H -0.52 2.26 3.24; H -1.88 1.60 2.32; C -0.53 0.07 3.02; H 0.36 0.04 3.68; H -1.37 -0.27 3.64; C -0.34 -0.89 1.86; H -1.13 -1.63 1.72; C 0.93 -1.25 1.32; H 1.00 -2.24 0.84; C 2.26 -0.68 1.77; H 3.01 -0.96 1.02; H 2.59 -1.15 2.72; C 2.22 0.85 1.89; H 3.22 1.26 1.71; H 1.95 1.16 2.91; Cl -4.01 1.34 -0.01; Si -2.70 -0.22 -0.63; H -3.47 -0.85 -1.72; H -2.76 -0.93 0.65; Cl -1.41 1.17 -1.71"}]}], "rates": {"°C": [100, 200, 300, 400], "log10_rate_constant_cm3_per_molecule_and_s": {"ωB97M-V": [-24.8, -22.9, -21.6, -20.7], "PW6B95-D3(BJ)": [-24.3, -22.5, -21.3, -20.4], "PBE0-D3(BJ)": [-24.8, -22.9, -21.7, -20.7], "r²SCAN-D4": [-25.2, -23.2, -21.9, -21.0], "range": [0.9, 0.7, 0.6, 0.6]}, "ωB97M-V_log10_chance_per_collision": [-15.2, -13.3, -12.1, -11.2], "ωB97M-V_limited_at_300_°C_by": "a saddle", "ωB97M-V_tunnelling_factor_at_the_highest_saddle": [1.0, 1.0, 1.0, 1.0]}, "doubts": ["A single product has to lose its energy in collisions, so at a reactor's low pressure the rate can be far lower, or the product may fall apart in another way.", "Some of these results are doubtful; see the notes after them."], "notes_on_the_results": {"doubts": ["In ωB97X-D3(BJ) Rh(SiH2Cl)(acac)(cod)Cl has a singlet form at least 33 kJ/mol lower, in which a new Cl–Si bond has formed and a ligand has left the Rh, so it may not last.", "DFT didn't confirm the potential's lowest saddle for a stage of the singlet path, so the one given is from its next, which was up to 39 kJ/mol higher."]}, "run_times": ["search over shapes, conformers and spins, with the learned potential OrbMol-v2, 2 runs (35 to 40 atoms): 163 to 342 s each on 16 vCPUs (AMD EPYC).", "ωB97X-D3(BJ) relaxations and vibrations, and single points in four functionals, in PySCF (35 atoms): 6,096 s on 16 vCPUs (AMD EPYC).", "search over shapes, conformers and spins, with the learned potential OrbMol-v2 (5 atoms): 13 s on 4 vCPUs (Intel Xeon).", "ωB97X-D3(BJ) relaxations and vibrations, and single points in four functionals, in PySCF (5 atoms): 66 s on 4 vCPUs (AMD EPYC).", "ωB97X-D3(BJ) relaxations and vibrations, and single points in four functionals, in PySCF, 2 runs (40 atoms): 11,605 to 13,584 s each on 32 vCPUs (AMD EPYC, Intel Xeon).", "search for a reaction's path, with the learned potential OrbMol-v2, 2 runs (40 atoms): 2,462 to 3,827 s each on 16 vCPUs (AMD EPYC).", "ωB97X-D3(BJ) saddle search and vibrations, and single points in four functionals, in PySCF (40 atoms): 52,233 s on 32 vCPUs (Intel Xeon)."]}